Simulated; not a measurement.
{"formula": "KCaAt3", "space_group": "Cmcm", "property": "relaxed structure and formation energy", "method": {"name": "r²SCAN+rVV10", "program": "our DFT code", "known_error": "On compounds with a large volume per atom in our tests, it missed measured formation enthalpies by 0.06 eV per atom and volumes by 1.7% on average."}, "notes": ["A learned potential took the relaxation's first steps, and DFT finished it. No distortion of lower symmetry was looked for, except any that an order of spins or orbitals brings, so the crystal may be unstable against one.", "The values with spin–orbit coupling rest on a further run, with no atom moved. All the others leave it out. In our tests on six compounds, our DFT code and VASP differed by 0.01 eV per atom on average in the coupling's effect on the formation energy.", "The hull is built from a list of measured and predicted phases of these elements, in the same method. Most of those were relaxed by a learned potential and then loosely by DFT, which in a few left the potential's cell as it was.", "A label such as At1 counts that element's sites, in the structure's order.", "The formation energy is relative to bcc K, fcc Ca and solid At₂ (a calculated form, as the solid has never been made).", "Our list of phases has no other structure of this formula, so none was compared.", "Nearly all the compounds of At from which the hull is built are copies of like elements' compounds, so a missing competing phase is likelier than usual.", "Spin–orbit coupling, left out unless a result names it, is strong in At. In our r²SCAN tests it raised four astatides' formation energies by 0.2 eV per At atom, lowered KAtF₄'s by as much, and narrowed the astatides' gaps by up to 0.9 eV.", "Astatine has no stable isotope, so this crystal is radioactive.", "The gap in r²SCAN+rVV10 is typically 20 to 30% too narrow, by our tests.", "With spin–orbit coupling a gap in r²SCAN+rVV10 is usually too narrow, so it needn't be nearer the real one than the gap without."], "structure": {"cell": {"a": 4.649, "b": 15.355, "c": 11.923}, "sites": [["K", "4c", 0, 0.2501, 0.25], ["Ca", "4a", 0, 0, 0], ["At", "4c", 0, 0.9268, 0.25], ["At", "8f", 0, 0.3605, 0.5565]], "relaxed_in": "r²SCAN+rVV10", "before_relaxation": {"source": "a guess, made by putting other elements into another crystal's structure, with its cell estimated from like compounds, by learned potentials and a fit to DFT's volumes", "space_group": "Cmcm", "cell": {"a": 4.675, "b": 15.564, "c": 12.013}, "sites": [["K", "4c", 0, 0.2516, 0.25], ["Ca", "4a", 0, 0, 0], ["At", "4c", 0, 0.9319, 0.25], ["At", "8f", 0, 0.3598, 0.5476]]}}, "values": {"formation_energy_eV_per_atom": -1.543, "energy_above_hull_meV_per_atom": 3, "band_gap_eV": 3.36, "gap_is_direct": true, "least_direct_gap_eV": 3.36, "density_g_per_cm3": 5.53, "volume_Å3_per_atom": 42.56, "magnetic_order": "none", "formation_energy_with_spin_orbit_eV_per_atom": -1.408, "band_gap_with_spin_orbit_eV": 2.54, "least_direct_gap_with_spin_orbit_eV": 2.54, "dimensions_of_bonding": 3, "is_polar": false, "nearest_neighbours_Å": {"Ca–At": 3.19, "K–At": 3.57}, "neighbours": {"K": "8 At (2 at 3.57, 4 at 3.69 and 2 at 4.03 Å)", "Ca": "6 At (2 at 3.19 and 4 at 3.23 Å) [CaAt₆ octahedron]", "At1": "2 Ca at 3.19 Å (139° apart) and 2 K at 3.57 Å", "At2": "2 Ca at 3.23 Å (92° apart) and 3 K (2 at 3.69 and 1 at 4.03 Å)"}, "lowest_mixture_of_other_formulas": [{"formula": "CaAt2", "space_group": "P-3m1", "share_of_atoms": 0.6, "formation_energy_eV_per_atom": -1.583, "structure_is_by_analogy": true}, {"formula": "KAt", "space_group": "Fm-3m", "share_of_atoms": 0.4, "formation_energy_eV_per_atom": -1.491, "structure_is_by_analogy": true}], "energy_above_that_mixture_meV_per_atom": 3}, "notes_on_the_results": {"notes": ["The relaxed crystal is itself among the listed phases, one built by analogy with a form of KCaI₃.", "No moments survive from a start with parallel spins.", "The band gap is direct, at Γ."]}, "run_times": {"relaxation_and_ground_state": ["The learned potential PET-MAD, first guess at the structure, which DFT may not use (10 atoms): 15 s on 4 vCPUs (Intel Xeon).", "Our DFT code, r²SCAN+rVV10 single point, 2 runs (10 atoms): 28 s (20 k-points) and 77 s (24 k-points, spin-polarised) on 4 vCPUs (Intel Xeon).", "Our DFT code, r²SCAN+rVV10 relaxation (10 atoms, 24 k-points, 28 steps): 12 min on 4 vCPUs (Intel Xeon).", "Our DFT code, r²SCAN+rVV10 relaxation (10 atoms, 96 k-points, 2 steps): 32 s on 16 vCPUs (Intel Xeon).", "Our DFT code, r²SCAN+rVV10 single point with band energies (10 atoms, 24 k-points, bands at 49 k-points): 47 s on 16 vCPUs (Intel Xeon).", "Our DFT code, r²SCAN+rVV10 single point with band energies (10 atoms, 24 k-points, bands at 4 k-points): 33 s on 4 vCPUs (Intel Xeon).", "Our DFT code, r²SCAN+rVV10+SOC single point with band energies, 2 runs (10 atoms, 20 k-points): 2.2 min (bands at 9 k-points) and 13 min (with a search for the band edges over many further k-points) on 16 vCPUs (Intel Xeon).", "Together these used 5.3 vCPU-hours."]}}